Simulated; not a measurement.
{"series": "Selective deposition: Ru(EtCp)(NC₄H₄) [(ethylcyclopentadienyl)(pyrrolyl)ruthenium] on a layer of each inhibitor on amorphous SiO₂ with 4.1 OH per nm²", "what_changes": "the inhibitor", "about": "These values are gathered from the members' own records, and the series may have further members that aren't given here. A pair of members is compared in the methods that have both. The methods disagree on it if two put it in opposite orders, each by more than any stated margin, and it's otherwise too close to tell if one is within that margin. Signs are counted likewise. A percentage is null where the mean size is within the margin. Agreement between methods doesn't show that they're right.", "quantities": [{"quantity": "the whole precursor's adsorption energy on the full layer, in eV", "methods_and_checks": ["Plane-wave PAW DFT on slabs in the DFT code. Learned potentials proposed the structures, r²SCAN+rVV10 converged them, and any other method is a single point on those. Energies have no zero-point terms. Each member has the fastest of its searched reactions, by transition-state theory at 250 °C and 10 Pa, so the sort can change along the series. A product can fall back until its by-product leaves, or until a further step uses it up, which is assumed to take a second. An H atom that splits off an arriving molecule on a metal is assumed not to return. The layer is one packing in a small periodic cell, on an ideal slab, and a missing molecule repeats in every cell. A real layer has a range of gaps, and boundaries and dirt, and can spread aside to make room. A co-reactant can also change it, as by hydrolysing a silane's remaining ligands. So these numbers don't say whether a real film grows. No barrier in a layer has been checked against a measurement. Forty cases on layers were searched again, from another seed and with twice the effort. In r²SCAN+rVV10, 76 bound states moved by 0.06 eV on average (5% of the binding), and three were lower by 0.2 to 0.9 eV. 126 reactions' tops moved by 0.15 eV (13% of their mean distance from the gas's level): 12 were lower by 0.2 to 1.3 eV, and 14 higher by 0.2 to 1.0. So the fastest rate at 250 °C moved over a hundredfold on 17 of 75 faces. Both searches share their potentials and their rules for sites, and can miss the same path. These are calculated steps on ideal slabs, and no forecast of whether or where a film grows, even where the methods agree. A rule that we built on such steps called 22 of 50 published cases of selective deposition rightly (44%), where always saying “no selectivity” gets 25."], "members": [{"member": "AcOH [acetic acid]", "r²SCAN+rVV10": -0.75, "rev-vdW-DF2": -0.63, "optB88-vdW": -0.97, "HSE06-D3(BJ)": -0.76, "ωB97M-V": -0.86}, {"member": "SiMe₂(NMe₂)₂ [bis(dimethylamino)dimethylsilane]", "r²SCAN+rVV10": -0.68, "rev-vdW-DF2": -0.62, "optB88-vdW": -0.96, "HSE06-D3(BJ)": -0.73, "ωB97M-V": -0.82}, {"member": "SiMe₃(NMe₂) [(dimethylamino)trimethylsilane]", "r²SCAN+rVV10": -0.62, "rev-vdW-DF2": -0.54, "optB88-vdW": -0.85, "HSE06-D3(BJ)": -0.68, "ωB97M-V": -0.75}], "agreement": {"margin": 0.1, "all methods": {"on_each_member's_sign": {"agree": 3, "disagree": 0}, "on_each_pair's_order": {"agree": 0, "disagree": 0, "too_close_to_tell": 3}}, "rev-vdW-DF2 against r²SCAN+rVV10": {"on_each_member's_sign": {"agree": 3, "disagree": 0}, "on_each_pair's_order": {"agree": 0, "disagree": 0, "too_close_to_tell": 3}, "mean_difference": 0.0867, "mean_absolute_difference_as_percent_of_the_mean_size": 12.7, "mean_absolute_difference_in_changes_between_members_as_percent_of_their_mean_size": null}, "optB88-vdW against r²SCAN+rVV10": {"on_each_member's_sign": {"agree": 3, "disagree": 0}, "on_each_pair's_order": {"agree": 1, "disagree": 0, "too_close_to_tell": 2}, "mean_difference": -0.243, "mean_absolute_difference_as_percent_of_the_mean_size": 35.6, "mean_absolute_difference_in_changes_between_members_as_percent_of_their_mean_size": null}, "HSE06-D3(BJ) against r²SCAN+rVV10": {"on_each_member's_sign": {"agree": 3, "disagree": 0}, "on_each_pair's_order": {"agree": 0, "disagree": 0, "too_close_to_tell": 3}, "mean_difference": -0.04, "mean_absolute_difference_as_percent_of_the_mean_size": 5.9, "mean_absolute_difference_in_changes_between_members_as_percent_of_their_mean_size": null}, "ωB97M-V against r²SCAN+rVV10": {"on_each_member's_sign": {"agree": 3, "disagree": 0}, "on_each_pair's_order": {"agree": 1, "disagree": 0, "too_close_to_tell": 2}, "mean_difference": -0.127, "mean_absolute_difference_as_percent_of_the_mean_size": 18.5, "mean_absolute_difference_in_changes_between_members_as_percent_of_their_mean_size": null}}}, {"quantity": "the energy of the fastest reaction's top on the full layer, from the reactants, in eV", "methods_and_checks": ["Plane-wave PAW DFT on slabs in the DFT code. Learned potentials proposed the structures, r²SCAN+rVV10 converged them, and any other method is a single point on those. Energies have no zero-point terms. Each member has the fastest of its searched reactions, by transition-state theory at 250 °C and 10 Pa, so the sort can change along the series. A product can fall back until its by-product leaves, or until a further step uses it up, which is assumed to take a second. An H atom that splits off an arriving molecule on a metal is assumed not to return. The layer is one packing in a small periodic cell, on an ideal slab, and a missing molecule repeats in every cell. A real layer has a range of gaps, and boundaries and dirt, and can spread aside to make room. A co-reactant can also change it, as by hydrolysing a silane's remaining ligands. So these numbers don't say whether a real film grows. No barrier in a layer has been checked against a measurement. Forty cases on layers were searched again, from another seed and with twice the effort. In r²SCAN+rVV10, 76 bound states moved by 0.06 eV on average (5% of the binding), and three were lower by 0.2 to 0.9 eV. 126 reactions' tops moved by 0.15 eV (13% of their mean distance from the gas's level): 12 were lower by 0.2 to 1.3 eV, and 14 higher by 0.2 to 1.0. So the fastest rate at 250 °C moved over a hundredfold on 17 of 75 faces. Both searches share their potentials and their rules for sites, and can miss the same path. These are calculated steps on ideal slabs, and no forecast of whether or where a film grows, even where the methods agree. A rule that we built on such steps called 22 of 50 published cases of selective deposition rightly (44%), where always saying “no selectivity” gets 25."], "members": [{"member": "AcOH [acetic acid]", "note": "O–H* + Ru(EtCp)(NC₄H₄) → O–Ru(EtCp)* + pyrrole. Its top is a constrained structure, and no saddle.", "r²SCAN+rVV10": 1.63, "rev-vdW-DF2": 1.73, "optB88-vdW": 1.31, "HSE06-D3(BJ)": 1.87, "ωB97M-V": 1.75}, {"member": "SiMe₂(NMe₂)₂ [bis(dimethylamino)dimethylsilane]", "note": "O–H* + Ru(EtCp)(NC₄H₄) → O–Ru(EtCp)* + pyrrole. It rises to its products."}, {"member": "SiMe₃(NMe₂) [(dimethylamino)trimethylsilane]", "note": "O–H* + Ru(EtCp)(NC₄H₄) → O–Ru(EtCp)* + pyrrole. Somewhere on its path other bonds changed too, or an inhibitor was pushed up.", "r²SCAN+rVV10": 0.1, "rev-vdW-DF2": 0.24, "optB88-vdW": -0.07, "HSE06-D3(BJ)": 0.22, "ωB97M-V": -0.01}], "agreement": {"margin": 0.1, "all methods": {"on_each_member's_sign": {"agree": 1, "disagree": 0, "too_close_to_tell": 1}, "on_each_pair's_order": {"agree": 1, "disagree": 0}}, "rev-vdW-DF2 against r²SCAN+rVV10": {"on_each_member's_sign": {"agree": 1, "disagree": 0, "too_close_to_tell": 1}, "on_each_pair's_order": {"agree": 1, "disagree": 0}, "mean_difference": 0.12, "mean_absolute_difference_as_percent_of_the_mean_size": 13.9, "mean_absolute_difference_in_changes_between_members_as_percent_of_their_mean_size": 2.6}, "optB88-vdW against r²SCAN+rVV10": {"on_each_member's_sign": {"agree": 1, "disagree": 0, "too_close_to_tell": 1}, "on_each_pair's_order": {"agree": 1, "disagree": 0}, "mean_difference": -0.245, "mean_absolute_difference_as_percent_of_the_mean_size": 28.3, "mean_absolute_difference_in_changes_between_members_as_percent_of_their_mean_size": 9.8}, "HSE06-D3(BJ) against r²SCAN+rVV10": {"on_each_member's_sign": {"agree": 1, "disagree": 0, "too_close_to_tell": 1}, "on_each_pair's_order": {"agree": 1, "disagree": 0}, "mean_difference": 0.18, "mean_absolute_difference_as_percent_of_the_mean_size": 20.8, "mean_absolute_difference_in_changes_between_members_as_percent_of_their_mean_size": 7.8}, "ωB97M-V against r²SCAN+rVV10": {"on_each_member's_sign": {"agree": 1, "disagree": 0, "too_close_to_tell": 1}, "on_each_pair's_order": {"agree": 1, "disagree": 0}, "mean_difference": 0.005, "mean_absolute_difference_as_percent_of_the_mean_size": 13.3, "mean_absolute_difference_in_changes_between_members_as_percent_of_their_mean_size": 15.0}}}, {"quantity": "the whole precursor's adsorption energy on the layer with one molecule missing, in eV", "methods_and_checks": ["Plane-wave PAW DFT on slabs in the DFT code. Learned potentials proposed the structures, r²SCAN+rVV10 converged them, and any other method is a single point on those. Energies have no zero-point terms. Each member has the fastest of its searched reactions, by transition-state theory at 250 °C and 10 Pa, so the sort can change along the series. A product can fall back until its by-product leaves, or until a further step uses it up, which is assumed to take a second. An H atom that splits off an arriving molecule on a metal is assumed not to return. The layer is one packing in a small periodic cell, on an ideal slab, and a missing molecule repeats in every cell. A real layer has a range of gaps, and boundaries and dirt, and can spread aside to make room. A co-reactant can also change it, as by hydrolysing a silane's remaining ligands. So these numbers don't say whether a real film grows. No barrier in a layer has been checked against a measurement. Forty cases on layers were searched again, from another seed and with twice the effort. In r²SCAN+rVV10, 76 bound states moved by 0.06 eV on average (5% of the binding), and three were lower by 0.2 to 0.9 eV. 126 reactions' tops moved by 0.15 eV (13% of their mean distance from the gas's level): 12 were lower by 0.2 to 1.3 eV, and 14 higher by 0.2 to 1.0. So the fastest rate at 250 °C moved over a hundredfold on 17 of 75 faces. Both searches share their potentials and their rules for sites, and can miss the same path. These are calculated steps on ideal slabs, and no forecast of whether or where a film grows, even where the methods agree. A rule that we built on such steps called 22 of 50 published cases of selective deposition rightly (44%), where always saying “no selectivity” gets 25."], "members": [{"member": "AcOH [acetic acid]", "r²SCAN+rVV10": -1.02, "rev-vdW-DF2": -1.03, "optB88-vdW": -1.31, "HSE06-D3(BJ)": -1.14, "ωB97M-V": -1.05}, {"member": "SiMe₂(NMe₂)₂ [bis(dimethylamino)dimethylsilane]", "r²SCAN+rVV10": -1.03, "rev-vdW-DF2": -1.01, "optB88-vdW": -1.37, "HSE06-D3(BJ)": -1.21, "ωB97M-V": -1.09}, {"member": "SiMe₃(NMe₂) [(dimethylamino)trimethylsilane]", "r²SCAN+rVV10": -0.74, "rev-vdW-DF2": -0.64, "optB88-vdW": -0.97, "HSE06-D3(BJ)": -0.78, "ωB97M-V": -0.84}], "agreement": {"margin": 0.1, "all methods": {"on_each_member's_sign": {"agree": 3, "disagree": 0}, "on_each_pair's_order": {"agree": 2, "disagree": 0, "too_close_to_tell": 1}}, "rev-vdW-DF2 against r²SCAN+rVV10": {"on_each_member's_sign": {"agree": 3, "disagree": 0}, "on_each_pair's_order": {"agree": 2, "disagree": 0, "too_close_to_tell": 1}, "mean_difference": 0.0367, "mean_absolute_difference_as_percent_of_the_mean_size": 4.7, "mean_absolute_difference_in_changes_between_members_as_percent_of_their_mean_size": 37.9}, "optB88-vdW against r²SCAN+rVV10": {"on_each_member's_sign": {"agree": 3, "disagree": 0}, "on_each_pair's_order": {"agree": 2, "disagree": 0, "too_close_to_tell": 1}, "mean_difference": -0.287, "mean_absolute_difference_as_percent_of_the_mean_size": 30.8, "mean_absolute_difference_in_changes_between_members_as_percent_of_their_mean_size": 37.9}, "HSE06-D3(BJ) against r²SCAN+rVV10": {"on_each_member's_sign": {"agree": 3, "disagree": 0}, "on_each_pair's_order": {"agree": 2, "disagree": 0, "too_close_to_tell": 1}, "mean_difference": -0.113, "mean_absolute_difference_as_percent_of_the_mean_size": 12.2, "mean_absolute_difference_in_changes_between_members_as_percent_of_their_mean_size": 48.3}, "ωB97M-V against r²SCAN+rVV10": {"on_each_member's_sign": {"agree": 3, "disagree": 0}, "on_each_pair's_order": {"agree": 2, "disagree": 0, "too_close_to_tell": 1}, "mean_difference": -0.0633, "mean_absolute_difference_as_percent_of_the_mean_size": 6.8, "mean_absolute_difference_in_changes_between_members_as_percent_of_their_mean_size": 24.1}}}, {"quantity": "the energy of the fastest reaction's top on the layer with one molecule missing, from the reactants, in eV", "methods_and_checks": ["Plane-wave PAW DFT on slabs in the DFT code. Learned potentials proposed the structures, r²SCAN+rVV10 converged them, and any other method is a single point on those. Energies have no zero-point terms. Each member has the fastest of its searched reactions, by transition-state theory at 250 °C and 10 Pa, so the sort can change along the series. A product can fall back until its by-product leaves, or until a further step uses it up, which is assumed to take a second. An H atom that splits off an arriving molecule on a metal is assumed not to return. The layer is one packing in a small periodic cell, on an ideal slab, and a missing molecule repeats in every cell. A real layer has a range of gaps, and boundaries and dirt, and can spread aside to make room. A co-reactant can also change it, as by hydrolysing a silane's remaining ligands. So these numbers don't say whether a real film grows. No barrier in a layer has been checked against a measurement. Forty cases on layers were searched again, from another seed and with twice the effort. In r²SCAN+rVV10, 76 bound states moved by 0.06 eV on average (5% of the binding), and three were lower by 0.2 to 0.9 eV. 126 reactions' tops moved by 0.15 eV (13% of their mean distance from the gas's level): 12 were lower by 0.2 to 1.3 eV, and 14 higher by 0.2 to 1.0. So the fastest rate at 250 °C moved over a hundredfold on 17 of 75 faces. Both searches share their potentials and their rules for sites, and can miss the same path. These are calculated steps on ideal slabs, and no forecast of whether or where a film grows, even where the methods agree. A rule that we built on such steps called 22 of 50 published cases of selective deposition rightly (44%), where always saying “no selectivity” gets 25."], "members": [{"member": "AcOH [acetic acid]", "note": "O–H* + Ru(EtCp)(NC₄H₄) → O–Ru(EtCp)* + pyrrole.", "r²SCAN+rVV10": 0.33, "rev-vdW-DF2": 0.32, "optB88-vdW": -0.08, "HSE06-D3(BJ)": 0.43, "ωB97M-V": 0.45}, {"member": "SiMe₂(NMe₂)₂ [bis(dimethylamino)dimethylsilane]", "note": "O–H* + Ru(EtCp)(NC₄H₄) → O–Ru(EtCp)* + pyrrole. It rises to its products."}, {"member": "SiMe₃(NMe₂) [(dimethylamino)trimethylsilane]", "note": "O–H* + Ru(EtCp)(NC₄H₄) → O–Ru(EtCp)* + pyrrole. Its top is a constrained structure, and no saddle.", "r²SCAN+rVV10": 0.32, "rev-vdW-DF2": 0.47, "optB88-vdW": 0.05, "HSE06-D3(BJ)": 0.42, "ωB97M-V": 0.23}], "agreement": {"margin": 0.1, "all methods": {"on_each_member's_sign": {"agree": 0, "disagree": 0, "too_close_to_tell": 2}, "on_each_pair's_order": {"agree": 0, "disagree": 1}}, "rev-vdW-DF2 against r²SCAN+rVV10": {"on_each_member's_sign": {"agree": 2, "disagree": 0}, "on_each_pair's_order": {"agree": 0, "disagree": 0, "too_close_to_tell": 1}, "mean_difference": 0.07, "mean_absolute_difference_as_percent_of_the_mean_size": 24.6, "mean_absolute_difference_in_changes_between_members_as_percent_of_their_mean_size": null}, "optB88-vdW against r²SCAN+rVV10": {"on_each_member's_sign": {"agree": 0, "disagree": 0, "too_close_to_tell": 2}, "on_each_pair's_order": {"agree": 0, "disagree": 0, "too_close_to_tell": 1}, "mean_difference": -0.34, "mean_absolute_difference_as_percent_of_the_mean_size": 104.6, "mean_absolute_difference_in_changes_between_members_as_percent_of_their_mean_size": null}, "HSE06-D3(BJ) against r²SCAN+rVV10": {"on_each_member's_sign": {"agree": 2, "disagree": 0}, "on_each_pair's_order": {"agree": 0, "disagree": 0, "too_close_to_tell": 1}, "mean_difference": 0.1, "mean_absolute_difference_as_percent_of_the_mean_size": 30.8, "mean_absolute_difference_in_changes_between_members_as_percent_of_their_mean_size": null}, "ωB97M-V against r²SCAN+rVV10": {"on_each_member's_sign": {"agree": 2, "disagree": 0}, "on_each_pair's_order": {"agree": 0, "disagree": 0, "too_close_to_tell": 1}, "mean_difference": 0.015, "mean_absolute_difference_as_percent_of_the_mean_size": 32.3, "mean_absolute_difference_in_changes_between_members_as_percent_of_their_mean_size": null}}}]}